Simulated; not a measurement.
{"property": "nucleation of a metal on a surface: a small cluster", "metal": "Ir", "atoms": 2, "substrate": "W(110), with half a layer of O in threefold hollows (2×1)", "series": ["Ir clusters on W(110), with half a layer of O in threefold hollows (2×1), by the number of atoms", "Clusters of 2 atoms on W(110), with half a layer of O in threefold hollows (2×1), by the metal", "Clusters of 2 Ir atoms, by the substrate"], "slab": "The slab was cut from the bulk crystal, with 4 atomic layers. The lowest 2 are held at the bulk's places. Its cell has 72 atoms.", "method": "Plane-wave PAW DFT, with a dipole correction, a 3×3 k-mesh and 0.15 eV of Gaussian smearing, from which the energies are extrapolated to none. r²SCAN+rVV10 (cutoff 570 eV) chose the structures. RPBE (510 eV) and PBEsol (510 eV) relaxed those again wherever they give a value, with no wider search. All are on r²SCAN+rVV10's lattice. In the DFT code each final energy had a search for lower electronic states with collinear spins, which doesn't try every magnetic order. There is no spin–orbit, zero-point or thermal term, and no vibrations were calculated. The free atom is in each method's lowest state, which needn't be the real atom's.", "search": "The learned potentials PET-MAD-S v1.6.0 and PET-OMat-S v1.0.0 (with D3) and a third one relaxed 486 random, grown and altered starts, some of them as deep as the lone adatom, and any that split or came within 4.3 Å of its periodic image was dropped. r²SCAN+rVV10 at 450 eV on a 2×2 k-mesh shifted off Γ began to relax 15 of their low structures, and went on with 5, of which 2 had the full settings. A potential also chose some of the relaxations' steps, but every structure here ends on DFT's own forces (at most 0.06 eV/Å, or 0.08 in the other relaxed methods). The lone adatom was relaxed from a structure that another search had found.", "definitions": "On the learned potentials most of this metal's clusters break bonds of this surface, so flat and heaped ones aren't compared. The energies are of the lowest structure that was met by relaxing clusters onto the surface, and include any reaction, so the binding against free atoms is only a lower bound. A positive binding is a gain.", "known_errors": "This method missed our own marks against measurements. In r²SCAN+rVV10, dimers' binding on metals had a median error of 47% (0.09 eV; always guessing the measured median gives 34%), too strong in 6 of 14, with the right sign in 10 of 11 changes over 0.1 eV. Lone atoms' binding, nearly all on metals, had a median error of 26% (0.53 eV; always guessing the measured median gives 15%), too strong in 21 of 26, with the right sign in 48 of 62 changes over 0.1 eV. Whether the flat cluster of six is the lower gave the observed wetting in 50 of 59 pairs, and wrongly said 'wets' in 9 and 'does not wet' in 0, while guessing that metals alone are wetted gets 50. No nitride, silica or passivated face was among these. A search of twice the effort from another seed, on 5 random pairs of this sort, ended over 0.1 eV lower for 3 of 10 structures and as much higher for 1 (by at most 0.6 eV, or 4% of that one's binding against free atoms).", "doubts": ["Some of these results are doubtful; see the notes after them."], "energies_eV": {"binding per atom, against lone adatoms": {"r²SCAN+rVV10": 0.08, "RPBE": 0.02, "PBEsol": 0.07}, "energy per atom over the bulk metal": {"r²SCAN+rVV10": 0.69, "RPBE": 0.47, "PBEsol": 0.76}, "binding per atom, against free atoms": {"r²SCAN+rVV10": 6.88, "RPBE": 6.06, "PBEsol": 7.62}}, "agreement_on_the_sign": {"binding per atom, against lone adatoms": "too close to tell, as a value is within 0.04 eV of zero"}, "structures_in_r²SCAN+rVV10": {"surface_cell_ang": [[10.95, 0.0], [-3.65, 10.32]], "lowest": {"shape": "a line", "distances_between_neighbours_ang": [3.14], "each_atom's_nearest_in_the_slab_ang": ["W 2.42, W 2.46", "W 2.43, W 2.47"], "heights_over_the_clean_slab's_highest_atom_but_H_ang": [0.63, 0.68], "slab_bonds_parted": {"O–W": 4}, "largest_move_of_a_slab_atom_but_H_ang": 2.81, "bader_charge_e": -1.48, "atoms'_Hirshfeld_moments_muB": [0.0, 0.0], "moment_of_the_cell_muB": 0.0, "work_function_eV": 4.76, "binding_within_the_cluster_lifted_off_and_frozen_eV": 1.56, "binding_of_that_frozen_cluster_to_the_slab_eV": 12.21, "distance_to_its_periodic_image_ang": 9.4, "atoms_from_its_middle_ang": ["Ir -0.88 -1.30 -0.02", "Ir 0.88 1.30 0.02"], "nearest_slab_atoms_ang": ["W -1.80 -2.61 -1.84", "W 0.07 0.02 -1.87", "W 1.92 2.65 -1.77", "W -0.76 2.57 -1.87", "W -2.61 -0.06 -1.89", "W 1.01 -2.58 -1.72", "W 2.76 0.09 -1.74", "O 2.46 -1.64 -0.58", "O 3.35 3.53 -0.61", "O 0.58 -4.30 -0.63"]}}, "lone_adatom": {"binding_against_the_free_atom_eV": {"r²SCAN+rVV10": 6.8, "RPBE": 6.03, "PBEsol": 7.55}, "in_r²SCAN+rVV10": {"each_atom's_nearest_in_the_slab_ang": ["W 2.43, W 2.44"], "heights_over_the_clean_slab's_highest_atom_but_H_ang": [0.63], "slab_bonds_parted": {"O–W": 4}, "largest_move_of_a_slab_atom_but_H_ang": 2.82, "bader_charge_e": -0.76, "atoms'_Hirshfeld_moments_muB": [0.0], "moment_of_the_cell_muB": 0.0, "work_function_eV": 4.87}}, "free_atom's_unpaired_electrons": {"r²SCAN+rVV10": 3.0, "RPBE": 3.0, "PBEsol": 3.0}, "bulk_metal_cohesive_energy_eV": {"r²SCAN+rVV10": 7.58, "RPBE": 6.53, "PBEsol": 8.38}, "clean_slab_in_r²SCAN+rVV10": {"work_function_eV": 5.13}, "notes_on_the_results": {"doubts": ["On the learned potentials, bonds of the slab parted under 78% of the clusters of four that were let down on it. Such structures are many, so a lower one may well have been missed, for the lone adatom too."]}, "run_times": ["relaxations with a learned potential, and not DFT, 3 runs (73 to 74 atoms): 6 to 20 s each on one shared H100.", "search for a cluster's structures on the learned potential PET-MAD-S v1.6.0, 2 runs (73 to 74 atoms): 241 to 414 s each on 8 vCPUs (AMD EPYC, Intel Xeon).", "search for a cluster's structures on the learned potential PET-OMat-S v1.0.0, 2 runs (73 to 74 atoms): 164 to 543 s each on 8 vCPUs (AMD EPYC).", "r²SCAN+rVV10 points of a first look at a cluster, in the DFT code, 8 runs (73 to 74 atoms): 186 to 353 s each on 8 vCPUs (AMD EPYC, Intel Xeon).", "r²SCAN+rVV10 points of a first look at a cluster (first steps chosen on PET-MAD-S v1.6.0, corrected to them), in the DFT code, 2 runs (73 to 74 atoms): 236 to 295 s each on 8 vCPUs (AMD EPYC).", "r²SCAN+rVV10 points of a first look at a cluster (first steps chosen on PET-OMat-S v1.0.0, corrected to them), in the DFT code, 2 runs (73 to 74 atoms): 241 to 244 s each on 8 vCPUs (AMD EPYC).", "r²SCAN+rVV10 points that relax a cluster (first steps chosen on PET-OMat-S v1.0.0, corrected to them), in the DFT code, 2 runs (73 to 74 atoms): 154 to 329 s each on 8 vCPUs (AMD EPYC).", "r²SCAN+rVV10 points that relax a cluster, with the search for lower states (first steps chosen on PET-MAD-S v1.6.0, corrected to them), in the DFT code (74 atoms): 1,504 s on 16 vCPUs (AMD EPYC).", "search for a cluster's structures at the lone adatom's depth, on the learned potential PET-MAD-S v1.6.0, 2 runs (74 atoms): 86 to 115 s each on 16 vCPUs (AMD EPYC, Intel Xeon).", "search for a cluster's structures at the lone adatom's depth, on the learned potential PET-OMat-S v1.0.0, 2 runs (74 atoms): 58 to 177 s each on 16 vCPUs (AMD EPYC, Intel Xeon).", "r²SCAN+rVV10 points of a first look at a cluster (first steps chosen on PET-MAD-S v1.6.0, corrected to them), in the DFT code, 4 runs (74 atoms): 20 to 24 s each on one H100.", "r²SCAN+rVV10 points of a first look at a cluster (first steps chosen on PET-OMat-S v1.0.0, corrected to them), in the DFT code, 3 runs (74 atoms): 23 to 30 s each on one H100.", "r²SCAN+rVV10 points that relax a cluster (first steps chosen on PET-OMat-S v1.0.0, corrected to them), in the DFT code (74 atoms): 30 s on one H100.", "r²SCAN+rVV10 points that relax a cluster (first steps chosen on PET-MAD-S v1.6.0, corrected to them), in the DFT code, 2 runs (74 atoms): 18 to 20 s each on one H100.", "r²SCAN+rVV10 points that relax a cluster, with the search for lower states (first steps chosen on PET-OMat-S v1.0.0, corrected to them), in the DFT code (74 atoms): 56 s on one H100.", "RPBE points that relax a cluster, with the search for lower states (first steps chosen on PET-OMat-S v1.0.0, corrected to them), in the DFT code (74 atoms): 38 s on one H100.", "PBEsol points that relax a cluster, with the search for lower states (first steps chosen on PET-OMat-S v1.0.0, corrected to them), in the DFT code (74 atoms): 31 s on one H100.", "r²SCAN+rVV10 single points of a cluster lifted off its slab, with the search for lower states, in the DFT code (2 atoms): 17 s on one H100.", "r²SCAN+rVV10 relaxation of a clean slab (72 atoms): 1,632 s on 16 vCPUs (Intel Xeon).", "test of whether clusters break a slab's bonds, on the learned potential PET-MAD-S v1.6.0 (76 atoms): 219 s on 4 vCPUs (AMD EPYC).", "test of whether clusters break a slab's bonds, on the learned potential PET-OMat-S v1.0.0 (76 atoms): 199 s on 4 vCPUs (AMD EPYC).", "drawing of a cluster's random starts, 5 runs (73 to 75 atoms): 1 to 5 s each on 4 vCPUs (AMD EPYC).", "r²SCAN+rVV10 points that relax a cluster, with the search for lower states (first steps chosen on PET-OMat-S v1.0.0, corrected to them), in the DFT code (73 atoms): 1,344 s on 16 vCPUs (Intel Xeon).", "RPBE relaxation of a clean slab, 2 runs (72 atoms): 111 to 597 s each on 16 vCPUs (Intel Xeon).", "RPBE points that relax a cluster, with the search for lower states (first steps chosen on PET-OMat-S v1.0.0, corrected to them), in the DFT code (73 atoms): 455 s on 16 vCPUs (AMD EPYC).", "PBEsol relaxation of a clean slab, 2 runs (72 atoms): 80 to 734 s each on 16 vCPUs (AMD EPYC, Intel Xeon).", "PBEsol points that relax a cluster, with the search for lower states (first steps chosen on PET-OMat-S v1.0.0, corrected to them), in the DFT code (73 atoms): 410 s on 16 vCPUs (AMD EPYC).", "r²SCAN+rVV10 points that relax a cluster, with the search for lower states, in the DFT code (73 atoms): 46 s on one H100.", "RPBE points that relax a cluster, with the search for lower states, in the DFT code (73 atoms): 28 s on one H100.", "PBEsol points that relax a cluster, with the search for lower states, in the DFT code (73 atoms): 29 s on one H100.", "r²SCAN+rVV10 single point of a clean slab, with the search for lower states, in the DFT code (72 atoms): 975 s on 16 vCPUs (AMD EPYC).", "r²SCAN+rVV10 states of a free atom in the DFT code (1 atoms): 242 s on 8 vCPUs (AMD EPYC).", "r²SCAN+rVV10 relaxation of a bulk metal in the DFT code (1 atoms): 12 s on 8 vCPUs (AMD EPYC).", "RPBE single point of a clean slab, with the search for lower states, in the DFT code (72 atoms): 310 s on 16 vCPUs (AMD EPYC).", "RPBE states of a free atom in the DFT code (1 atoms): 68 s on 8 vCPUs (AMD EPYC).", "RPBE relaxation of a bulk metal in the DFT code (1 atoms): 8 s on 8 vCPUs (AMD EPYC).", "PBEsol single point of a clean slab, with the search for lower states, in the DFT code (72 atoms): 642 s on 16 vCPUs (AMD EPYC).", "PBEsol states of a free atom in the DFT code (1 atoms): 33 s on 8 vCPUs (AMD EPYC).", "PBEsol relaxation of a bulk metal in the DFT code (1 atoms): 8 s on 8 vCPUs (AMD EPYC)."]}